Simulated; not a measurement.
{"formula": "Cu6NbVTe8", "space_group": "P-42m", "property": "effective masses", "method": {"name": "r²SCAN+rVV10 without spin–orbit coupling or phonons, as the bare bands' conductivity masses, averaged over each edge's carriers at 300 K", "program": "The DFT code and BoltzTraP2 26.3.1", "known_error": "In our tests against HSE06 with spin–orbit coupling, r²SCAN's mean masses were 8% off for the electrons of 12 semiconductors and 13% off for the holes of nine, which were mostly too light."}, "notes": ["A carrier's mass is the harmonic mean over directions.", "The distance to the next band is the least at one k-point, among the states within 0.1 eV of the edge.", "Spin–orbit coupling on its heavy atoms can change the masses markedly.", "The calculated cell is nearly 8 copies of a smaller one. That folds the bands, so the next band can be the same one, brought from another wavevector.", "The remaining notes are on the crystal's structure and ground state.", "r²SCAN+rVV10 puts Cu's and Ag's filled d levels too high, so such a compound's gap is typically 0.6 to 1.1 eV too narrow, and can close."], "structure": {"cell": {"a": 5.877, "c": 11.739}, "sites": [["Cu", "2e", 0.5, 0, 0], ["Cu", "2f", 0.5, 0, 0.5], ["Cu", "2g", 0, 0, 0.2506], ["Nb", "1a", 0, 0, 0], ["V", "1c", 0, 0, 0.5], ["Te", "4n", 0.252, 0.252, 0.3745], ["Te", "4n", 0.2606, 0.2606, 0.8691]], "relaxed_in": "r²SCAN+rVV10", "starting_structure": "a guess, made by putting other elements into another crystal's structure, and relaxing or resizing it with learned potentials"}, "values": {"electron_mass_mₑ": 2.0, "electron_masses_by_direction_mₑ": {"in the ab plane": 1.6, "along c": 4.2}, "electron_density_of_states_mass_mₑ": 2.1, "effective_density_of_conduction_states_at_300_K_per_cm3": 7.5e+19, "distance_to_the_next_conduction_band_eV": 0.06, "hole_mass_mₑ": 0.56, "hole_masses_by_direction_mₑ": {"in the ab plane": 0.52, "along c": 0.69}, "hole_density_of_states_mass_mₑ": 1.0, "effective_density_of_valence_states_at_300_K_per_cm3": 2.6e+19, "distance_to_the_next_valence_band_eV": 0.0}, "ground_state": {"method": "r²SCAN+rVV10", "program": "dft", "energy_above_hull_meV_per_atom": 0, "magnetic_order": "none"}, "run_times": {"this_property": ["r²SCAN+rVV10 single point with band energies, 6 runs (16 atoms, 64 k-points): from 15 s (bands at 24 k-points) to 1.9 min (bands at 320 k-points) on 16 vCPUs (AMD EPYC), summing to 6.0 min.", "BoltzTraP2, band interpolation and Boltzmann transport (16 atoms, 8 bands, 477 irreducible k-points): 12 s on 4 vCPUs (AMD EPYC).", "Together these used 97 vCPU-minutes."]}}